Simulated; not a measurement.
{"film": "amorphous In–Ga–Zn oxide (In:Ga:Zn = 1:3:2)", "defect": "an added N₂ molecule", "series": "N₂ molecules in amorphous In–Ga–Zn oxide (In:Ga:Zn = 1:3:2), from site to site", "method": "Plane-wave PAW DFT in our DFT code, at the one k-point (¼, ¼, ¼) and at the film's own fixed lattice. r²SCAN found the structures, with the middle of a smooth cutoff at 330 eV in the searches and then at 540 eV. HSE06, DD-PBE0 and HISS are single points at those structures, at 510 eV. DD-PBE0 has 1/ε∞ = 0.294 of exact exchange, by the film's calculated ε∞, and HISS is a double range-separated hybrid. An even number of electrons was relaxed without spin, and then tested for a lower magnetic state in r²SCAN, but not in the hybrids. \"HSE06, relaxed\" is no single point, but has each structure converged again in HSE06. At each charge DFT relaxed starting structures about the site. Where a first round of those gave a form of the wanted sort, with an even number of electrons, a learned potential proposed more. The lowest form of that sort was taken, which needn't be the lowest in the cell. Where hops were searched, it then settled, step by step, into any lower minimum that it reaches with its charge kept, either over less than 0.2 eV or, if that minimum is no hop away, by a way no higher than its lowest hop. The film wasn't annealed about it. Only whole, neutral N₂ was searched. The first starts lay within about 3.5 Å of the chosen O, and were followed wherever they relaxed to. No dispersion correction was added, which would lower a molecule's energy in the film. Its turning and rattling are treated as harmonic vibrations, which is crude in a wide void. A hop moves the defect by over 1.5 Å, or changes which anions are bonded to each other. It keeps its charge all the way, and in r²SCAN has a barrier back of at least 0.15 eV. Ways on which the charge leaves for a band weren't aimed at, and don't count. A hop may only cross the void that it's in, and leaving that can take several times as much, so the lowest doesn't show how mobile it is. It starts beside its cell's widest void, so the barriers to leaving that are probably higher than those between narrower places. A hop's barrier is r²SCAN's highest saddle over the start, with no zero-point energy or correction for images. Where it has several, those within 0.1 eV of that one were tested too, and some lower ones, as where its prefactor is large. Its rate adds the waiting time over any of them that lengthens the wait by a quarter or more in some method. An untested one may still be the slowest. A rate is along that one way, and counts no time in any minimum but the start. A hop's end may fall further. A single hop may be undone, so these aren't the activation energies of diffusion. Climbing-image nudged elastic bands (NEBs) ran towards the likeliest neighbouring minima. A saddle was sought at each hump, and any that converged was relaxed down both sides, until saddles, or NEBs with no hump, joined the two ends, or a few rounds had run. The lowest hops found are given, with each sort of end in turn. Rates are from harmonic transition-state theory with quantum modes and no thermal expansion, times Skodje and Truhlar's tunnelling factor for a parabolic barrier. A prefactor is one saddle's rate divided by exp(−barrier/kT), so it includes the zero-point energy, which the barrier leaves out. Every method's rate has r²SCAN's prefactor, in which any other mode within 15 cm⁻¹ of zero counts as 15. The modes are the whole cell's, at the lower cutoff. Structures and charges are r²SCAN's. A way that was still unjoined after a few rounds of NEBs was dropped, unless those put it under every joined hop, in which case more were run. In, Ga and Zn count as bonded to O, F or N within 2.65, 2.35 and 2.5 Å, and to Cl within 0.35 more. Two anions are bonded within 2.1 Å, or 2.3 with Cl. A metal's count of O leaves out an added O₂. Its bond to O is broken or made if it passes that length by 0.15 Å on both sides.", "film's_making": "The film is modelled by 8 cubic, periodic and stoichiometric cells of 168 atoms, with no surface and no hydrogen of their own. A learned potential cooled each from a melt, at 10 K/ps from 1,900 to 700 K, at no pressure. r²SCAN relaxed the cells to zero pressure, though a cube keeps a shear stress of about 1 GPa, and aged them: it put a vacancy (neutral, and +2) or a proton at each O, or a hydride beside each metal atom, relaxed, undid that and relaxed again, and kept any form that was over 0.04 eV lower with no O–O or metal–metal bond. A wider search can still find lower ones. A sputtered or ALD film isn't made so, and its structure may differ.", "known_errors": "At 14 sites of seven such defects in two compositions, r²SCAN's search was repeated with about twice the starts and paths. Two, of F and Cl in an O's place, found lower starts and hadn't ended. Of the others' 14 lowest barriers, eight stayed within 0.05 eV, and six fell, by 3 to 23%, so a lower hop is often missed. Converged again in cells four times as large, in r²SCAN at the lower cutoff, 13 barriers moved by 0.06 eV (root mean square; 4% of their mean), and one of them by about 20%. Another, which moves 26 atoms, didn't converge there. At the same structures, 94 r²SCAN barriers, none of them O₂'s, differed in VASP by 0.05 eV (root mean square; 4% of their mean), and the oxide ion's by 9%. Against the RPA at the same structures, 131 barriers of F, Cl, N₂ and the oxide ion differed by 8% in r²SCAN, 4% in HSE06, 5% in DD-PBE0 and 14% in HISS (root mean squares, over their mean of 1.3 eV). These defects' prefactors weren't tested, and nor was the harmonic approximation.", "lab_check": "We know of no measured barrier or rate that is surely this defect's, so these values are unchecked.", "cell": {"atoms": "In12 Ga36 Zn24 O96", "side_Å": 12.81, "film's_density_g/cm³": 5.48}, "site": "cell 2, site 167, an O that was chosen beside its cell's widest void", "charges": [{"charge": "0", "start": {"it_is": "an N₂ molecule", "bonds": ["N–N at 1.094 Å"], "its_anions": [{"atom": "N", "its_metals_(and_how_many_O_each_has)": "none", "Bader_charge_e": -0.09}, {"atom": "N", "its_metals_(and_how_many_O_each_has)": "none", "Bader_charge_e": 0.01}]}, "search": "12 relaxations at neighbouring places, 16 NEBs and 7 saddles, some of which may be the same", "hops": [{"hop": "N₂ moves to another place", "its_move_Å": 4.38, "saddles_on_the_way": 2, "film's_change": {"furthest_move": "N by 4.75 Å", "move_over_0.5_Å": "2 N, 6 O, 1 Zn and 1 In", "bonds_broken": "1 Zn–O", "bonds_made": "1 In–O and 1 Zn–O"}, "saddle": {"its_unstable_mode_moves_most": "N", "bonds": ["N–N at 1.103 Å"], "its_anions": [{"atom": "N", "its_metals_(and_how_many_O_each_has)": "Zn at 2.43 Å (3 O)", "Bader_charge_e": -0.01}, {"atom": "N", "its_metals_(and_how_many_O_each_has)": "Zn at 2.30 Å (3 O)", "Bader_charge_e": -0.08}], "atoms_within_3.5_Å_of_the_moving_N_xyz": "N 0.00 0.00 0.00; N -0.66 -0.70 0.53; O 0.82 1.15 1.91; Zn -2.06 -0.29 -1.25; O -1.03 -1.73 -1.91; O 1.76 -2.16 -0.16; Zn -0.95 1.90 1.90; Ga 0.79 -0.49 2.78; Ga 0.47 -2.61 -1.40; O -2.52 0.85 1.85; O 1.70 1.31 -2.62; O -3.08 1.20 -0.93; O 0.68 -2.33 2.44", "imaginary_wavenumber_cm⁻¹": 96}, "end": {"it_is": "an N₂ molecule", "bonds": ["N–N at 1.096 Å"], "its_anions": [{"atom": "N", "its_metals_(and_how_many_O_each_has)": "none", "Bader_charge_e": -0.08}, {"atom": "N", "its_metals_(and_how_many_O_each_has)": "none", "Bader_charge_e": -0.03}]}, "end_over_the_start_eV": {"r²SCAN": 0.83, "HSE06": 0.98, "DD-PBE0": 1.02, "HISS": 1.14}, "barrier_eV": {"r²SCAN": 2.46, "HSE06": 2.6, "DD-PBE0": 2.62, "HISS": 2.75, "HSE06, relaxed": 2.6}, "barrier's_range_across_methods": {"eV": 0.29, "percent_of_their_mean": 11}, "zero-point_change_eV": -0.02, "rates": {"100 °C": {"prefactor_THz": 31.0, "log10_of_the_rate_per_second": {"r²SCAN": -19.7, "HSE06": -21.6, "DD-PBE0": -21.9, "HISS": -23.7, "HSE06, relaxed": -21.6}, "range_in_decades": 3.9}, "250 °C": {"prefactor_THz": 30.0, "log10_of_the_rate_per_second": {"r²SCAN": -10.2, "HSE06": -11.6, "DD-PBE0": -11.8, "HISS": -13.0, "HSE06, relaxed": -11.6}, "range_in_decades": 2.8}, "400 °C": {"prefactor_THz": 30.0, "log10_of_the_rate_per_second": {"r²SCAN": -4.9, "HSE06": -6.0, "DD-PBE0": -6.2, "HISS": -7.1, "HSE06, relaxed": -6.0}, "range_in_decades": 2.2}}, "notes": ["At the end, relaxing in HSE06 led to another structure, with a move of 1.0 Å, so that has no value."]}], "barriers_of_the_other_hops_that_were_found,_in_r²SCAN_at_the_lower_cutoff_eV": [3.82, 3.95]}], "note_on_the_runs": "A run of rough relaxations has up to four, with the time of all and the steps of the longest.", "run_times": ["rough r²SCAN relaxations of a search, in our DFT code, 3 runs (170 atoms): 531 to 1,569 s each on 4 vCPUs (AMD EPYC, Intel Xeon).", "rough r²SCAN bands, with their saddles and descents, in our DFT code, 16 runs (170 atoms): 288 to 7,312 s each on 4 vCPUs (AMD EPYC, Intel Xeon).", "r²SCAN saddle search and single point, in our DFT code (170 atoms): 476 s on 8 vCPUs (Intel Xeon).", "single points in HSE06, DD-PBE0, HISS, with the search for lower states, in our DFT code, 2 runs (170 atoms): 701 to 1,121 s each on 16 vCPUs (AMD EPYC, Intel Xeon).", "HSE06 saddle search and single point, in our DFT code (170 atoms): 1,504 s on 16 vCPUs (Intel Xeon).", "r²SCAN relaxation and single point, in our DFT code (170 atoms): 408 s on 8 vCPUs (Intel Xeon).", "HSE06 relaxation and single point, in our DFT code (170 atoms): 1,589 s on 16 vCPUs (Intel Xeon).", "the whole cell's rough r²SCAN force constants, by finite differences, in our DFT code (170 atoms): 13,769 s on 4 vCPUs (AMD EPYC).", "the whole cell's rough r²SCAN force constants, by finite differences, in our DFT code (170 atoms): 235 s on one H100."]}